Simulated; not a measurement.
{"formula": "PdP3O9", "space_group": "P-1", "property": "orbital make-up of the electronic states", "method": {"name": "r²SCAN, with Löwdin's projections of the states", "program": "our DFT code", "known_error": "In our tests on 61 crystals, our DFT code and VASP agreed within 0.05 eV on a centre and 1 point on a share nine times in ten, but another choice of orbitals often changes a share by 10 to 60% of itself, and typically moves a centre by 0.1 eV, or by 0.3 for an early metal's d and 0.7 for a metal's p."}, "notes": ["Our DFT code projects the states on free atoms' orbitals, made orthogonal by Löwdin's method, and our own script averages over energy, so counts and shares are approximate.", "A shell's centre is the mean energy of the middle 80% of its filled states, over all its element's atoms, and its marks are the means around their 10% and 90% points. Its count includes its share of the bonds, so a formally empty shell has one too.", "Energies are from the valence-band top, and states are counted down to −12 eV. A shell may have gaps between its marks, so its centre is a mean and needn't be a level. Weight in a distant band can pull a mark far out, and the centre too.", "The shares of the highest filled and the lowest empty state are means over any states that are degenerate with them. Those within 0.3 eV can differ, since a flatter band nearby can outweigh that state.", "The rest of the states lies in shells that aren't named, such as most elements' outer s, or in no orbital, as between the atoms. Most metals' empty p shells aren't projected on, so their neighbours' counts and shares take in part of that weight.", "The remaining notes are on the crystal's structure and ground state.", "r²SCAN can choose the wrong magnetic order, or give one to a crystal that really has none."], "caution": "Some of these results are doubtful; see the notes after them.", "structure": {"cell": {"a": 5.101, "b": 6.981, "c": 10.373, "alpha": 100.08, "beta": 92.05, "gamma": 91.64}, "sites": [["Pd", "1a", 0, 0, 0], ["Pd", "1g", 0, 0.5, 0.5], ["P", "2i", 0.2518, 0.3091, 0.2321], ["P", "2i", 0.4563, 0.0499, 0.8212], ["P", "2i", 0.4811, 0.33, 0.637], ["O", "2i", 0.1022, 0.2686, 0.1024], ["O", "2i", 0.1035, 0.2916, 0.3525], ["O", "2i", 0.1659, 0.0711, 0.842], ["O", "2i", 0.1902, 0.3652, 0.6297], ["O", "2i", 0.3566, 0.865, 0.0696], ["O", "2i", 0.365, 0.6779, 0.4821], ["O", "2i", 0.3872, 0.5176, 0.2419], ["O", "2i", 0.4895, 0.8672, 0.3092], ["O", "2i", 0.4984, 0.1746, 0.2295]], "relaxed_in": "r²SCAN", "starting_structure": "a guess, made by putting other elements into another crystal's structure, and relaxing or resizing it with learned potentials"}, "values": {"filled_shells": {"Pd 4d": {"electrons_per_atom": 8.1, "centre_eV": -3.11, "lower_mark_eV": -6.7, "upper_mark_eV": -0.9}, "P 3p": {"electrons_per_atom": 1.0, "centre_eV": -6.71, "lower_mark_eV": -10.3, "upper_mark_eV": -2.8}, "O 2p": {"electrons_per_atom": 4.8, "centre_eV": -4.23, "lower_mark_eV": -8.0, "upper_mark_eV": -1.7}}, "shares_within_0.3_eV_of_the_valence_band_top_percent": {"O 2p": 47, "Pd 4d": 43, "P 3p": 2, "the rest": 7}, "shares_within_0.3_eV_of_the_conduction_band_bottom_percent": {"Pd 4d": 49, "O 2p": 38, "P 3p": 3, "the rest": 10}, "shares_of_the_highest_filled_state_percent": {"O 2p": 49, "Pd 4d": 43, "P 3p": 2, "the rest": 7}, "shares_of_the_lowest_empty_state_percent": {"Pd 4d": 49, "O 2p": 36, "P 3p": 4, "the rest": 11}, "other_spins_edge_below_the_valence_band_top_eV": 0.71, "other_spins_edge_above_the_conduction_band_bottom_eV": 0.28, "top_and_bottom_have_opposite_spins": false}, "ground_state": {"method": "r²SCAN", "program": "our DFT code", "energy_above_hull_meV_per_atom": 0, "magnetic_order": "ferromagnetic", "kind_of_order_is_decided_in_this_method": false}, "notes_on_the_results": {"notes": ["What a shell has below the lowest energy that is counted, as in the 2s bands of N, O and F, is left out, so its count can be short. That limit may run through a band here, so the marks and centres of P 3p may depend on it.", "The remaining notes are on the crystal's structure and ground state.", "The magnetic order is undecided, since the lowest states are too close to rank with confidence.", "Without a U, the gap in r²SCAN of a compound with moments on an open d shell can be several times too narrow."]}, "run_times": {"this_property": ["Our DFT code, r²SCAN single point with density of states (26 atoms, 60 k-points, 528-point k-mesh for the density of states, spin-polarised): 2.4 min on 16 vCPUs (AMD EPYC)."]}}